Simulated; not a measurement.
{"film": "amorphous In–Si oxide (In:Si = 5:1)", "defect": "an oxygen vacancy", "series": "Oxygen vacancies in amorphous In–Si oxide (In:Si = 5:1), from site to site", "method": "Plane-wave PAW DFT in our DFT code, at the one k-point (¼, ¼, ¼) and at the film's own fixed lattice. r²SCAN found the structures, with the middle of a smooth cutoff at 330 eV in the searches and then at 540 eV. HSE06, DD-PBE0 and HISS are single points at those structures, at 510 eV. DD-PBE0 has 1/ε∞ = 0.274 of exact exchange, by the film's calculated ε∞, and HISS is a double range-separated hybrid. An even number of electrons was relaxed without spin, and then tested for a lower magnetic state in r²SCAN, but in the hybrids only at saddles with a narrow gap. \"HSE06, relaxed\" is no single point, but has each structure converged again in HSE06. At each charge DFT relaxed starting structures about the site, and for a full shell that stayed there a learned potential proposed more. The lowest form at the site was taken, which needn't be the lowest in the cell. Where hops were searched, it then settled, step by step, into any lower minimum that it reaches with its electrons kept, either over less than 0.2 eV or, if that minimum is no hop away, by a way no higher than its lowest hop. Values are for the settled form unless they say otherwise. A vacancy lies at that O site of the perfect film which is left over when all O are matched to those by the least movement, so it can move while trapped electrons stay on some of the same metals. An ionised one often settles at another site, and its main level then includes that move. Annealing, which wasn't done, would let an ionised one find lower sites and the glass close up further about it, and so raise its levels. Where no other start held two electrons, some moved metals or an O by 1 to 3 Å to make room for them, and how fast such a form arises is unknown. A hop moves an O or H by over 1.5 Å to another site, or changes what an H is bonded to. It keeps any trapped electrons at every minimum and saddle on its way, and in r²SCAN has a barrier back of at least 0.15 eV. Its barrier is r²SCAN's highest saddle over the start, with no zero-point energy or correction for images. Where it has several, those within 0.1 eV of that one were tested too, and some lower ones, as where its prefactor is large. Its rate adds the waiting time over any of them that lengthens the wait by a quarter or more in some method. An untested one may still be the slowest. A rate is along that one way, and counts no time in any minimum but the start. A hop's end may fall further. A single hop may be undone, so these aren't the activation energies of diffusion. Climbing-image nudged elastic bands (NEBs) ran towards the likeliest neighbouring minima. A saddle was sought at each hump, and any that converged was relaxed down both sides, until saddles, or NEBs with no hump, joined the two ends, or a few rounds had run. The lowest hops found are given, with each sort of end in turn. Rates are from harmonic transition-state theory with quantum modes and no thermal expansion, times Skodje and Truhlar's tunnelling factor for a parabolic barrier. A prefactor is one saddle's rate divided by exp(−barrier/kT), so it includes the zero-point energy, which the barrier leaves out. Every method's rate has r²SCAN's prefactor, in which any other mode within 15 cm⁻¹ of zero counts as 15. The modes are the whole cell's, at the lower cutoff. Structures and charges are r²SCAN's. A metal counts as bonded to O and to H within 2.65 and 2.45 Å for In and 2.15 and 1.95 Å for Si. A bond to O is broken or made if it passes that by 0.15 Å on both sides. Coordinates are in Å from the O, the vacant site, the H or the middle of two H.", "film's_making": "The film is modelled by 6 cubic and periodic cells of 155 atoms, with no surface and no hydrogen of their own. They're fully oxidised (In at +3, Si at +4), so no cation dopes them, and they have no carriers. A learned potential cooled each from a melt, at 30 K/ps from 1,900 to 700 K, at no pressure. Its cations began mixed at random, and cells so small can't show whether they would separate. r²SCAN relaxed the cells to zero pressure, though a cube keeps a shear stress, mostly of 1 to 2 GPa, and aged them: it put a vacancy (neutral, and +2) or a proton at each O, or a hydride beside each metal atom, relaxed, undid that and relaxed again, and kept forms that were over 0.04 eV lower with no O–O or metal–metal bond. A wider search can still find lower ones. A sputtered or ALD film isn't made so, and its structure may differ.", "known_errors": "A random sample of defects was repeated, across some tens of amorphous oxides of In or Sn with various other cations. At the same structures, 55 r²SCAN barriers differed in VASP by 0.04 eV (root mean square; 5% of their mean). Against the RPA at the same structures, 227 barriers differed by 14% of their mean in r²SCAN, 8% in HSE06, 7% in DD-PBE0 and 18% in HISS (root mean squares). On average r²SCAN's were 7% lower, and HISS's 7% higher. The following tests are of the same methods in amorphous In–Ga–Zn oxides, and not in this film. At 34 sites r²SCAN's search was repeated with twice the effort and another seed. Of their 50 lowest barriers, 37 stayed within 0.05 eV. The rest moved by a median of 24%, and three several-fold, mostly as the defect began in another form. At the full cutoff and with opposite finite differences, 12 hops' r²SCAN prefactors moved by 0.08 of a decade (root mean square; 20%), but the harmonic approximation itself wasn't tested. Converged again in cells eight times as large, in r²SCAN at the lower cutoff, 61 barriers moved by 0.10 eV (root mean square; 12% of their mean), and most where the defect rearranges the film widely. Nine more had saddles whose filled level lay over r²SCAN's conduction edge or within 0.3 eV of it, and at least four of those ionised. Even with their electrons kept at the defect, the nine fell by 25% on average (17% in HSE06 at those structures), and two by over 75%. ", "lab_check": "Nothing that this method gives for defects in this film has been checked against measurements. Against six measured amorphous oxides with Sn or Mg, HSE06's gaps were on average 31% too narrow, and HISS's and DD-PBE0's 12 and 15% off (root mean squares). What follows is of the same method in oxides of In, Ga and Zn alone. We found no measured barrier or rate that is known to be this defect's, so these values are unchecked. Models of films' anneals and transistors' drift that were built on like calculations have missed their tests against measurements.", "cell": {"atoms": "In50 Si10 O95", "side_Å": 12.69, "film's_density_g/cm³": 6.14}, "site": "cell 5, site 129 (In2Si), an O that was chosen at random, apart from its cell's others", "charges": [{"charge": "+2", "start": {"vacant_O_site_in_the_perfect_film": {"its_metals_(and_how_many_O_each_has)": "Si at 1.62 Å (4 O), In at 2.11 Å (5 O), In at 2.42 Å (6 O)", "Bader_charge_e": -1.52, "electron's_potential_energy_over_the_mean_at_O_eV": -0.17}}, "search": "11 relaxations at neighbouring places, 31 NEBs and 25 saddles", "hops": [{"hop": "the vacancy moves", "saddles_on_the_way": 1, "film's_change": {"furthest_move": "O by 1.78 Å", "move_over_0.5_Å": "9 O, 3 In and 1 Si", "bonds_broken": "9 In–O", "bonds_made": "9 In–O"}, "saddle": {"its_unstable_mode_moves_most": "In", "moving_O's_metals": "Si at 1.60 Å (4 O), In at 2.01 Å (5 O)", "atoms_within_3.5_Å_of_the_moving_O_xyz": "O 0.00 0.00 0.00; Si -1.13 -0.69 0.90; In 0.28 1.41 -1.41; O -0.38 -1.24 2.19; O 1.84 -0.58 -1.82; O -1.89 -1.88 -0.04; O -2.40 0.27 1.34; O -1.55 2.34 -0.93; Si 1.99 -1.99 -1.01; O 2.52 -1.79 0.56; In 2.57 -0.13 1.84; O 0.69 -2.94 -1.02; In -1.18 -2.41 -2.05", "imaginary_wavenumber_cm⁻¹": 54}, "end": {"metals_about_the_emptied_site": "In2Si"}, "end_over_the_start_eV": {"r²SCAN": 0.14, "HSE06": 0.4, "DD-PBE0": 0.49, "HISS": 0.83}, "barrier_eV": {"r²SCAN": 0.5, "HSE06": 0.66, "DD-PBE0": 0.73, "HISS": 0.99}, "barrier's_range_across_methods": {"eV": 0.49, "percent_of_their_mean": 68}, "zero-point_change_eV": -0.09, "rates": {"100 °C": {"prefactor_THz": 89.0, "log10_of_the_rate_per_second": {"r²SCAN": 7.2, "HSE06": 5.1, "DD-PBE0": 4.2, "HISS": 0.6}, "range_in_decades": 6.6}, "250 °C": {"prefactor_THz": 59.0, "log10_of_the_rate_per_second": {"r²SCAN": 8.9, "HSE06": 7.4, "DD-PBE0": 6.8, "HISS": 4.3}, "range_in_decades": 4.7}, "400 °C": {"prefactor_THz": 50.0, "log10_of_the_rate_per_second": {"r²SCAN": 9.9, "HSE06": 8.8, "DD-PBE0": 8.3, "HISS": 6.3}, "range_in_decades": 3.6}}}, {"hop": "the vacancy moves", "saddles_on_the_way": 6, "film's_change": {"furthest_move": "O by 3.40 Å", "move_over_0.5_Å": "14 O, 1 Si and 5 In", "bonds_broken": "11 In–O and 1 Si–O", "bonds_made": "13 In–O and 1 Si–O"}, "saddle": {"its_unstable_mode_moves_most": "O", "moving_O's_metals": "In at 1.99 Å (5 O), In at 2.05 Å (6 O)", "atoms_within_3.5_Å_of_the_moving_O_xyz": "O 0.00 0.00 0.00; In 1.06 -1.09 1.28; In -0.16 0.35 -2.02; Si -1.90 -1.55 -0.05; O -1.43 -1.43 -1.63; O -0.99 -2.18 1.18; O -2.82 -0.34 0.54; O -1.93 1.55 -1.69; O 1.62 0.69 2.48; O 1.49 -1.31 -2.47; O 2.18 -2.38 -0.10; O 0.52 3.16 -0.52", "imaginary_wavenumber_cm⁻¹": 158}, "end": {"metals_about_the_emptied_site": "In2Si"}, "end_over_the_start_eV": {"r²SCAN": 0.14, "HSE06": 0.53, "DD-PBE0": 0.64, "HISS": 1.09}, "barrier_eV": {"r²SCAN": 1.48, "HSE06": 1.7, "DD-PBE0": 1.78, "HISS": 2.08}, "barrier's_range_across_methods": {"eV": 0.61, "percent_of_their_mean": 34}, "zero-point_change_eV": -0.13, "rates": {"100 °C": {"prefactor_THz": 1200.0, "log10_of_the_rate_per_second": {"r²SCAN": -4.9, "HSE06": -7.8, "DD-PBE0": -8.9, "HISS": -13.1}, "range_in_decades": 8.2}, "250 °C": {"prefactor_THz": 680.0, "log10_of_the_rate_per_second": {"r²SCAN": 0.6, "HSE06": -1.5, "DD-PBE0": -2.3, "HISS": -5.2}, "range_in_decades": 5.8}, "400 °C": {"prefactor_THz": 530.0, "log10_of_the_rate_per_second": {"r²SCAN": 3.7, "HSE06": 2.0, "DD-PBE0": 1.4, "HISS": -0.9}, "range_in_decades": 4.5}}, "notes": ["At the end, relaxing in HSE06 led to another structure, with a move of 0.9 Å, so that has no value."]}, {"hop": "the vacancy moves", "saddles_on_the_way": 2, "at_the_highest": "a rearrangement on the way", "film's_change": {"furthest_move": "O by 1.84 Å", "move_over_0.5_Å": "7 O, 1 Si and 5 In", "bonds_broken": "7 In–O and 1 Si–O", "bonds_made": "5 In–O and 1 Si–O"}, "saddle": {"its_unstable_mode_moves_most": "Si", "moving_O's_metals": "In at 2.12 Å (6 O), In at 2.13 Å (5 O), In at 2.22 Å (6 O)", "atoms_within_3.5_Å_of_the_moving_O_xyz": "O 0.00 0.00 0.00; In 0.09 2.05 0.54; In 1.52 -0.85 -1.22; In -2.18 -0.43 0.10; Si 0.00 -2.22 1.12; O 0.39 -2.48 -0.40; O -1.77 1.05 1.87; O -1.40 -1.75 1.70; O 2.25 2.00 0.52; O 0.84 -0.54 -3.13; O -0.58 1.94 -2.71; O -1.83 2.97 -0.20", "imaginary_wavenumber_cm⁻¹": 212}, "end": {"metals_about_the_emptied_site": "In2Si"}, "end_over_the_start_eV": {"r²SCAN": 1.07, "HSE06": 1.02, "DD-PBE0": 1.07, "HISS": 1.17}, "barrier_eV": {"r²SCAN": 1.99, "HSE06": 2.21, "DD-PBE0": 2.28, "HISS": 2.56}, "barrier's_range_across_methods": {"eV": 0.57, "percent_of_their_mean": 25}, "zero-point_change_eV": -0.12, "rates": {"100 °C": {"prefactor_THz": 750.0, "log10_of_the_rate_per_second": {"r²SCAN": -12.0, "HSE06": -14.9, "DD-PBE0": -15.9, "HISS": -19.8}, "range_in_decades": 7.8}, "250 °C": {"prefactor_THz": 470.0, "log10_of_the_rate_per_second": {"r²SCAN": -4.5, "HSE06": -6.6, "DD-PBE0": -7.3, "HISS": -10.0}, "range_in_decades": 5.5}, "400 °C": {"prefactor_THz": 380.0, "log10_of_the_rate_per_second": {"r²SCAN": -0.3, "HSE06": -1.9, "DD-PBE0": -2.5, "HISS": -4.6}, "range_in_decades": 4.3}}}], "notes": ["At the start, relaxing in HSE06 led to another structure, with a move of 0.5 Å, so that has no value."]}, {"charge": "0", "start": {"vacant_O_site_in_the_perfect_film": {"its_metals_(and_how_many_O_each_has)": "Si at 1.62 Å (4 O), In at 2.11 Å (5 O), In at 2.42 Å (6 O)", "Bader_charge_e": -1.52, "electron's_potential_energy_over_the_mean_at_O_eV": -0.17}, "trapped_electrons": {"of_the_highest_filled_level": "In with 2 O has 34% (and gains 0.93 e), In with 5 O has 9% (and gains 0.25 e)", "closest_of_those_metals": "In–In at 2.88 Å, against 3.92 in the perfect film"}}, "search": "12 relaxations at neighbouring places, 14 NEBs and 12 saddles", "ionising": "It can give electrons to the conduction band. In r²SCAN the lowest such way found has its top 0.16 eV over the start. That is only an upper bound, and has no rate, since the band lies well over its true edge at this k-point.", "hops": "None with a converged saddle and its electrons trapped all the way was found within about 3.5 eV, which doesn't show that there is none.", "notes": ["The search went on past any minimum in which its electrons stayed on the same two metals, or in the same lone pair of a Sn, Sb or Ge, and counted that as its own site."]}], "note_on_the_runs": "A run of rough relaxations has up to four, with the time of all and the steps of the longest.", "run_times": ["rough r²SCAN relaxations of a search, in our DFT code, 6 runs (154 atoms): 233 to 745 s each on 4 vCPUs (AMD EPYC).", "rough r²SCAN bands, with their saddles and descents, in our DFT code, 45 runs (154 atoms): 194 to 5,750 s each on 4 vCPUs (AMD EPYC, Intel Xeon).", "r²SCAN saddle search and single point, in our DFT code, 4 runs (154 atoms): 169 to 601 s each on 8 vCPUs (AMD EPYC).", "single points in HSE06, DD-PBE0, HISS, with the search for lower states, in our DFT code, 6 runs (154 atoms): 35 to 46 s each on one H100.", "HSE06 saddle search and single point, in our DFT code, 3 runs (154 atoms): 26 to 37 s each on one H100.", "r²SCAN relaxation and single point, in our DFT code, 3 runs (154 atoms): 161 to 428 s each on 8 vCPUs (AMD EPYC, Intel Xeon).", "HSE06 relaxation and single point, in our DFT code, 3 runs (154 atoms): 20 to 21 s each on one H100.", "the whole cell's rough r²SCAN force constants, by finite differences, in our DFT code, 4 runs (154 atoms): 130 to 133 s each on one H100."]}